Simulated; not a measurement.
{"material": "Pm-3n V₃Sn(100) on I4/mmm Ca₄Bi₂O(001)", "family": "metals on semiconductors and insulators", "design": {"substrate": "Ca4Bi2O", "film": "V3Sn", "fit": 1}, "method": "One abrupt interface between two stoichiometric slabs in vacuum, at 0 K, with the film strained to the substrate. Indices are on the axes of each space group's standard setting. Each crystal was relaxed beforehand in r²SCAN+rVV10 in VASP. The learned potential PET-MAD ranked its faces and endings, and with D3 chose the arrangement, and but for magnetic metals and some other magnets set the film's thinning and inner displacements and each slab's far face, which DFT holds as they are. r²SCAN+rVV10 in our DFT code (PAW, 480 eV, dipole correction) relaxed up to 6 Å on each side of the interface, and the same atoms of each slab alone, for up to three pairs of endings. The values are those of the pair with the highest work of separation less the cost of its two cuts, which is the potential's less what the bare slabs gain in DFT. Band edges are those of the unstrained bulk crystals in HSE06, plus any spin–orbit shift from r²SCAN in VASP, lined up by the atoms' potentials in each slab's middle, and followed to the interface along any field there.", "check_against_measurements": {"summary": "The barriers were compared with published measurements on 249 pairs, whatever face was measured and with a pair's two barriers related by its measured gap, and were 0.45 eV off for electrons and 0.53 for holes (root mean square), with the largest misses on wide gaps. Their differences between two substrates under one metal beat predicting none, though for electrons only narrowly without the gaps of over 5 eV, but those between two metals on one substrate didn't: they were 0.44 eV off against 0.38, though 70% of those measured at 0.2 eV or more had the right sign. The works were compared with those of 62 pairs, mostly from liquid drops on ceramics or glass and then raised by 28% (the median by which the solid metals' calculated surface energies exceed their liquids' measured surface tensions), and were 0.76 J/m² too high on average, most of all on nitrides, SiC and diamond, and their differences were worse than predicting none (1.04 against 0.54 J/m²). The dipole is unchecked. Where two metals' barriers were calculated to differ by 0.65 eV or more, the measured difference was typically a third of that, so a ranking of metals is the calculation's, and may not hold in real contacts. The 25 electron barriers that were calculated at 0.6 eV or less, with 1.5 eV or more for holes, were 0.5 eV too low on average. About a fifth of the library was added after this comparison: most of its magnets, ordered alloys and semimetals, every crystal of over 24 atoms, and those with Pr, Nd or a noble gas. Eleven electron barriers with those metals, seven of them Cr's, were then 0.77 eV off, or 0.43 without Cr on BN, which was 2.2 eV too low. Three more were stopped unfinished.", "properties": {"electron barrier": {"bar": "missed, with an error in a change of substrate of 0.63 eV, against a bar of 0.40 and 1.31 for predicting no change", "least_change_taken_as_resolved": "0.65 eV"}, "hole barrier": {"bar": "missed, with an error in a change of substrate of 0.80 eV, against a bar of 0.40 and 1.71 for predicting no change", "least_change_taken_as_resolved": "0.8 eV"}}, "failed": {"a barrier's change between two metals on one substrate": "an error of 0.44 eV, against a bar of 0.40 and 0.38 for predicting no change", "work of separation": "an error in a change of 1.04 J/m², against a bar of 0.45 and 0.54 for predicting no change"}}, "known_limit": "Against measurements of liquid metals on crystals with a gap, this method's works of separation did worse than predicting no change. They are those of ideal, clean faces, and can be many times the measured ones, above all on diamond, SiC and nitrides. Our DFT code often warns that a k-mesh, which is shifted off Γ, lacks the crystal's symmetry. For 107 bulk crystals with that warning, the HSE06 gaps were within 0.1 eV of VASP's. Its effect on the slabs is untested.", "warnings": ["Nothing tests how far the two crystals would react in time, or whether this interface could be grown. Other faces, endings or oxygen contents can give very different values."], "caution": "Some of these results are doubtful; see the notes after them.", "substrate": {"formula": "Ca4Bi2O", "space_group": "I4/mmm", "lattice_lengths_A": [4.722, 4.722, 16.466], "face": "(001)", "cells_in_the_ending": 1, "outer_planes_before_relaxing": "Ca, Bi at 0.4 Å, Ca₂O at 2.7 Å", "on_the_relaxed_bare_face": "each element's outermost atom lies at a depth of 0.0 Å for Ca, 0.2 Å for Bi and 2.5 Å for O", "hse06_gap_eV": 0.92, "r2scan_rvv10_gap_without_spin_orbit_coupling_eV": 1.15, "spin_orbit_coupling_included": true, "bare_ionisation_energy_eV": 3.53, "bare_electron_affinity_eV": 2.61}, "film": {"formula": "V3Sn", "space_group": "Pm-3n", "lattice_lengths_A": [4.928, 4.928, 4.928], "face": "(100)", "cells_in_the_ending": 1, "outer_planes_before_relaxing": "V, V₂Sn at 1.2 Å, V at 2.5 Å", "on_the_relaxed_bare_face": "each element's outermost atom lies at a depth of 0.0 Å for V and 1.0 Å for Sn", "note": "The lattice lengths are the unstrained crystal's, and the bare levels the strained film's.", "bare_work_function_eV": 3.68}, "fit": "1 cell of V₃Sn(100) on 1 of Ca₄Bi₂O(001), with [001] along [010], in 22.3 Å² and 41 atoms; the film is strained by −4.2% and −4.2% in the plane and +4.0% along its normal", "values": {"electron_barrier_eV": 1.43, "hole_barrier_eV": -0.51, "work_of_separation_J_per_m2": 1.73, "shortest_distance_across_A": 2.74, "interface_dipole_eV": -0.36}, "standard_errors": {"work_of_separation_J_per_m2": 0.06, "electron_barrier_eV": 0.64, "hole_barrier_eV": 0.64, "interface_dipole_eV": 0.92, "shortest_distance_across_A": 0.18}, "definitions": {"electron_barrier_eV": "The substrate's conduction edge less the Fermi level.", "hole_barrier_eV": "The Fermi level less the substrate's valence edge.", "work_of_separation_J_per_m2": "The energy to part the interface into two relaxed slabs, with the film still strained.", "shortest_distance_across_A": "The shortest distance between an atom of the substrate and one of the film.", "interface_dipole_eV": "How far joining raises the film's levels against the substrate's, from where a common vacuum level puts them.", "standard_errors": "Rough allowances for tied endings, a field in a slab, charge in r²SCAN's bands or a semimetal's gap on the k-mesh. They aren't statistical, and leave out the method's own error."}, "search": ["the learned potential PET-MAD, with D3's dispersion, relaxed 32 placings of 2 pairs of endings, and has a work of separation of 1.80 J/m² for this one", "Ca₄Bi₂O ends, before relaxing and in one cell of its face, in Ca, Bi at 0.4 Å, Ca₂O at 2.7 Å", "V₃Sn ends, before relaxing and in one cell of its face, in V, V₂Sn at 1.2 Å, V at 2.5 Å"], "other_endings": ["in the same DFT with V₃Sn ending in V₂Sn, V at 1.2 Å, V₂Sn at 2.5 Å, which ranks 0.04 J/m² behind: electron barrier 0.66 eV, hole barrier 0.27 eV, dipole +1.17 eV and work of separation 1.62 J/m², with a bare work function of 4.44 eV for V₃Sn and V–Bi nearest across (its joined cell's furthest atom, of O, moved 0.16 Å)", "another pair of endings ties with the first, in this ranking or in the potential's alone, so its values could have come first"], "bonding": "shortest distance across 2.74 Å (V–Bi, the film's atom first); contacts within 1.17 times their covalent radii and 0.7 Å of both atoms' shortest: V–Bi 4.5 per nm² at 2.74 Å, V–Ca 9.0 per nm² at 3.46–3.47 Å, Sn–Ca 4.5 per nm² at 3.51 Å", "structure": {"cell_A": [[4.722, 0.0, 0.0], [0.0, 4.722, 0.0], [0.0, 0.0, 50.4]], "symbols": "Ca Bi Ca Ca O Bi Ca Ca Bi Ca Ca O Bi Ca Ca Bi Ca Ca O Bi Ca V V Sn V V V Sn V V V Sn V V V Sn V V V Sn V", "substrate_atoms": 21, "positions_from_the_learned_potential_A": [[4.72, 0.0, 7.42], [2.36, 2.36, 7.57], [2.36, 4.72, 9.95], [4.72, 2.36, 9.95], [4.72, 4.72, 9.88], [2.36, 2.36, 12.27], [0.0, 0.0, 12.64], [2.36, 2.36, 15.5], [0.0, 0.0, 15.87], [0.0, 2.36, 18.18], [2.36, 0.0, 18.18], [2.36, 2.36, 18.18], [0.0, 0.0, 20.5], [2.36, 2.36, 20.87], [0.0, 0.0, 23.73], [2.36, 2.36, 24.1], [2.36, 4.72, 26.36], [0.0, 2.36, 26.36], [0.0, 0.0, 26.16], [2.36, 2.36, 28.67], [0.0, 4.72, 29.62], [0.2, 1.44, 42.65], [0.2, 3.36, 42.65], [2.56, 0.04, 42.98], [2.56, 2.4, 41.52], [1.47, 0.04, 40.28], [3.65, 0.04, 40.29], [0.2, 2.4, 40.14], [2.56, 2.4, 38.95], [0.2, 1.29, 37.68], [0.2, 3.51, 37.68], [2.56, 0.04, 37.68], [2.56, 2.4, 36.42], [1.46, 0.04, 35.1], [3.67, 0.04, 35.11], [0.2, 2.4, 35.18], [2.56, 2.41, 33.81], [0.2, 1.35, 32.68], [0.19, 3.48, 32.69], [2.57, 0.05, 32.44], [2.3, 2.41, 31.4]], "relaxed_positions_A": [[4.72, 0.0, 7.42], [2.36, 2.36, 7.57], [2.36, 4.72, 9.95], [4.72, 2.36, 9.95], [4.72, 4.72, 9.88], [2.36, 2.36, 12.27], [0.0, 0.0, 12.64], [2.36, 2.36, 15.5], [0.0, 0.0, 15.87], [0.0, 2.36, 18.18], [2.36, 0.0, 18.18], [2.36, 2.36, 18.18], [0.0, 0.0, 20.5], [2.36, 2.36, 20.87], [0.0, 0.0, 23.73], [2.36, 2.36, 24.1], [2.34, 4.72, 26.36], [-0.02, 2.36, 26.36], [-0.02, 0.0, 26.18], [2.3, 2.37, 28.7], [-0.06, 4.73, 29.59], [0.37, 1.43, 42.76], [0.37, 3.34, 42.77], [2.73, 0.02, 43.09], [2.74, 2.39, 41.64], [1.65, 0.02, 40.4], [3.83, 0.02, 40.41], [0.38, 2.38, 40.26], [2.74, 2.39, 39.06], [0.38, 1.28, 37.79], [0.37, 3.5, 37.8], [2.74, 0.03, 37.8], [2.72, 2.39, 36.52], [1.64, 0.03, 35.17], [3.8, 0.03, 35.21], [0.37, 2.39, 35.28], [2.75, 2.39, 33.92], [0.37, 1.29, 32.78], [0.37, 3.48, 32.78], [2.74, 0.03, 32.52], [2.17, 2.39, 31.44]], "largest_force_eV_per_A": 0.052}, "notes_on_the_results": {"warnings": ["The Fermi level has reached r²SCAN's own valence band, whose carriers hold it back, so the barriers are less sure. The edges are read just behind the relaxed atoms.", "A negative barrier's size isn't reliable, since the edges were corrected after the charge had settled, and the k-mesh misses the band's extremum. It means that there is little or no barrier, and that the other is about the gap."]}, "run_times": ["structure search with the learned potential PET-MAD and D3 (41 atoms): 119 s on 16 vCPUs (Intel Xeon).", "r²SCAN+rVV10 potentials and edges of a bulk crystal in our DFT code (7 atoms): 9 s on 16 vCPUs (Intel Xeon).", "HSE06 band edges of a bulk crystal in our DFT code (7 atoms): 7 s on 16 vCPUs (AMD EPYC).", "r²SCAN+rVV10 relaxation of a slab in our DFT code, 5 runs (20 to 41 atoms): 39 to 183 s each on 16 vCPUs (AMD EPYC, Intel Xeon).", "r²SCAN+rVV10 single point of a slab in our DFT code, 5 runs (20 to 41 atoms): 40 to 148 s each on 16 vCPUs (AMD EPYC)."]}